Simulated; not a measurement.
{"formula": "Y4PtAg3", "space_group": "Pmm2", "property": "Bader charges", "method": {"name": "r²SCAN, with Bader's analysis of the density", "program": "our DFT code", "known_error": "In our tests on over 100 crystals, our DFT code's and VASP's mean charges of an element differed by 0.01 e in the median, and by about 0.3 e at most, in perchlorates, where our DFT code's match a calculation with all the electrons."}, "notes": ["Sites are numbered by element in the order of the structure's list, and are given only where an element's atoms differ by 0.05 e or more.", "A Bader charge is not an oxidation state: in a salt it's usually smaller, and in an alloy it also counts how the atoms share the space.", "Our own script averages the atoms' charges, and gives any maximum of the density on a bond between two like atoms of a non-metal or metalloid to those atoms.", "Electrons between the atoms, as in an electride, count as an atom's unless the density has a maximum there.", "The values leave out spin–orbit coupling."], "structure": {"cell": {"a": 3.757, "b": 4.72, "c": 10.81}, "sites": [["Y", "1a", 0, 0, 0], ["Y", "1b", 0, 0.5, 0.2938], ["Y", "1c", 0.5, 0, 0.5256], ["Y", "1d", 0.5, 0.5, 0.7882], ["Pt", "1a", 0, 0, 0.7352], ["Ag", "1b", 0, 0.5, 0.5692], ["Ag", "1c", 0.5, 0, 0.2317], ["Ag", "1d", 0.5, 0.5, 0.0703]], "relaxed_in": "r²SCAN", "starting_structure": "a guess, made by putting other elements into a known structure and scaling its cell"}, "values": {"mean_charges_e": {"Y": 1.63, "Pt": -2.08, "Ag": -1.49}, "charges_of_unlike_sites_e": {"Y1": 1.62, "Y2": 1.6, "Y3": 1.64, "Y4": 1.69, "Ag1": -1.41, "Ag2": -1.51, "Ag3": -1.54}, "mean_basin_volumes_Å3": {"Y": 17.2, "Pt": 32.2, "Ag": 30.3}}, "ground_state": {"method": "r²SCAN", "program": "our DFT code", "energy_above_hull_meV_per_atom": 15, "magnetic_order": "none"}, "run_times": {"this_property": ["Our DFT code, r²SCAN single point with Bader charges (8 atoms, 480 k-points): 44 s on 4 vCPUs (Intel Xeon)."]}}